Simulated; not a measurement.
{"material": "Pnma PtSi(011) on R-3 CaPtF₆(01-12)", "family": "metals on semiconductors and insulators", "design": {"substrate": "CaPtF6", "film": "PtSi", "fit": 1}, "method": "One abrupt interface between two stoichiometric slabs in vacuum, at 0 K, with the film strained to the substrate. Indices are on the axes of each space group's standard setting. Each crystal was relaxed beforehand in r²SCAN+rVV10 in VASP. The learned potential PET-MAD ranked its faces and endings, and with D3 chose the arrangement, and but for magnetic metals and some other magnets set the film's thinning and inner displacements and each slab's far face, which DFT holds as they are. r²SCAN+rVV10 in our DFT code (PAW, 480 eV, dipole correction) relaxed up to 6 Å on each side of the interface, and the same atoms of each slab alone, for up to three pairs of endings. The values are those of the pair with the highest work of separation less the cost of its two cuts, which is the potential's less what the bare slabs gain in DFT. Band edges are those of the unstrained bulk crystals in HSE06, plus any spin–orbit shift from r²SCAN in VASP, lined up by the atoms' potentials in each slab's middle, and followed to the interface along any field there.", "check_against_measurements": {"summary": "The barriers were compared with published measurements on 249 pairs, whatever face was measured and with a pair's two barriers related by its measured gap, and were 0.45 eV off for electrons and 0.53 for holes (root mean square), with the largest misses on wide gaps. Their differences between two substrates under one metal beat predicting none, though for electrons only narrowly without the gaps of over 5 eV, but those between two metals on one substrate didn't: they were 0.44 eV off against 0.38, though 70% of those measured at 0.2 eV or more had the right sign. The works were compared with those of 62 pairs, mostly from liquid drops on ceramics or glass and then raised by 28% (the median by which the solid metals' calculated surface energies exceed their liquids' measured surface tensions), and were 0.76 J/m² too high on average, most of all on nitrides, SiC and diamond, and their differences were worse than predicting none (1.04 against 0.54 J/m²). The dipole is unchecked. Where two metals' barriers were calculated to differ by 0.65 eV or more, the measured difference was typically a third of that, so a ranking of metals is the calculation's, and may not hold in real contacts. The 25 electron barriers that were calculated at 0.6 eV or less, with 1.5 eV or more for holes, were 0.5 eV too low on average. About a fifth of the library was added after this comparison: most of its magnets, ordered alloys and semimetals, every crystal of over 24 atoms, and those with Pr, Nd or a noble gas. Eleven electron barriers with those metals, seven of them Cr's, were then 0.77 eV off, or 0.43 without Cr on BN, which was 2.2 eV too low. Three more were stopped unfinished.", "properties": {"electron barrier": {"bar": "missed, with an error in a change of substrate of 0.63 eV, against a bar of 0.40 and 1.31 for predicting no change", "least_change_taken_as_resolved": "0.65 eV"}, "hole barrier": {"bar": "missed, with an error in a change of substrate of 0.80 eV, against a bar of 0.40 and 1.71 for predicting no change", "least_change_taken_as_resolved": "0.8 eV"}}, "failed": {"a barrier's change between two metals on one substrate": "an error of 0.44 eV, against a bar of 0.40 and 0.38 for predicting no change", "work of separation": "an error in a change of 1.04 J/m², against a bar of 0.45 and 0.54 for predicting no change"}}, "known_limit": "Against measurements of liquid metals on crystals with a gap, this method's works of separation did worse than predicting no change. They are those of ideal, clean faces, and can be many times the measured ones, above all on diamond, SiC and nitrides. Our DFT code often warns that a k-mesh, which is shifted off Γ, lacks the crystal's symmetry. For 107 bulk crystals with that warning, the HSE06 gaps were within 0.1 eV of VASP's. Its effect on the slabs is untested.", "warnings": ["Nothing tests how far the two crystals would react in time, or whether this interface could be grown. Other faces, endings or oxygen contents can give very different values."], "caution": "Some of these results are doubtful; see the notes after them.", "substrate": {"formula": "CaPtF6", "space_group": "R-3", "lattice_lengths_A": [5.068, 5.068, 14.946], "face": "(01-12)", "cells_in_the_ending": 1, "outer_planes_before_relaxing": "F, F₂ at 1.1 Å, CaPt at 1.7 Å, F₂ at 2.4 Å", "on_the_relaxed_bare_face": "each element's outermost atom lies at a depth of 0.0 Å for F, 1.7 Å for Pt and 1.7 Å for Ca", "hse06_gap_eV": 4.65, "r2scan_rvv10_gap_without_spin_orbit_coupling_eV": 3.16, "spin_orbit_coupling_included": true, "bare_ionisation_energy_eV": 9.02, "bare_electron_affinity_eV": 4.37}, "film": {"formula": "PtSi", "space_group": "Pnma", "lattice_lengths_A": [5.611, 3.606, 5.932], "face": "(011)", "cells_in_the_ending": 1, "outer_planes_before_relaxing": "Si₂, Pt₂ at 0.9 Å, Pt₂ at 1.2 Å, Si₂ at 2.1 Å", "on_the_relaxed_bare_face": "each element's outermost atom lies at a depth of 0.0 Å for Si and 0.9 Å for Pt", "note": "The lattice lengths are the unstrained crystal's, and the bare levels the strained film's.", "bare_work_function_eV": 5.0}, "fit": "3 cells of PtSi(011) on 4 of CaPtF₆(01-12), with [100] along [01-1-1], in 117.1 Å² and 256 atoms; the film is strained by +3.0% and −2.7% in the plane and −0.2% along its normal", "values": {"electron_barrier_eV": 1.9, "hole_barrier_eV": 2.75, "work_of_separation_J_per_m2": 1.83, "shortest_distance_across_A": 1.58, "interface_dipole_eV": -1.27}, "standard_errors": {}, "definitions": {"electron_barrier_eV": "The substrate's conduction edge less the Fermi level.", "hole_barrier_eV": "The Fermi level less the substrate's valence edge.", "work_of_separation_J_per_m2": "The energy to part the interface into two relaxed slabs, with the film still strained.", "shortest_distance_across_A": "The shortest distance between an atom of the substrate and one of the film.", "interface_dipole_eV": "How far joining raises the film's levels against the substrate's, from where a common vacuum level puts them."}, "search": ["the learned potential PET-MAD, with D3's dispersion, relaxed 32 placings, and has a work of separation of 1.85 J/m² for this one", "CaPtF₆ ends, before relaxing and in one cell of its face, in F, F₂ at 1.1 Å, CaPt at 1.7 Å, F₂ at 2.4 Å", "PtSi ends, before relaxing and in one cell of its face, in Si₂, Pt₂ at 0.9 Å, Pt₂ at 1.2 Å, Si₂ at 2.1 Å"], "other_endings": [], "bonding": "shortest distance across 1.58 Å (Si–F, the film's atom first); contacts within 1.17 times their covalent radii and 0.7 Å of both atoms' shortest: Si–F 4.3 per nm² at 1.58–1.71 Å, Si–Pt 0.9 per nm² at 2.42 Å", "structure": {"cell_A": [[0.0, 5.777, 0.0], [-20.27, 0.0, 0.0], [0.0, 0.0, 44.8]], "symbols": "F F F Ca Pt F F F F F F Ca Pt F F F F F F Ca Pt F F F F F F Ca Pt F F F F F F Ca Pt F F F F F F Ca Pt F F F F F F Ca Pt F F F F F F Ca Pt F F F F F F Ca Pt F F F F F F Ca Pt F F F F F F Ca Pt F F F F F F Ca Pt F F F F F F Ca Pt F F F F F F Ca Pt F F F F F F Ca Pt F F F F F F Ca Pt F F F F F F Ca Pt F F F F F F Ca Pt F F F F F F Ca Pt F F F F F F Ca Pt F F F Si Si Pt Pt Pt Pt Si Si Si Si Pt Pt Pt Pt Si Si Si Si Pt Pt Pt Pt Si Si Si Si Pt Pt Pt Pt Si Si Si Si Pt Pt Pt Pt Si Si Si Si Pt Pt Pt Pt Si Si Si Si Pt Pt Pt Pt Si Si Si Si Pt Pt Pt Pt Si Si Si Si Pt Pt Pt Pt Si Si Si Si Pt Pt Pt Pt Si Si Si Si Pt Pt Pt Pt Si Si Si Si Pt Pt Pt Pt Si Si", "substrate_atoms": 160, "positions_from_the_learned_potential_A": [[-11.74, 0.22, 6.83], [-14.14, 0.81, 7.9], [-13.32, 3.91, 7.85], [-15.06, 2.68, 8.63], [-12.58, 5.6, 8.5], [-11.85, 1.51, 9.14], [-11.02, 4.61, 9.08], [-13.42, 5.18, 10.24], [-14.32, 2.33, 10.66], [-11.68, 2.97, 11.69], [-10.84, 0.3, 11.73], [-12.67, 4.89, 12.36], [-15.2, 2.0, 12.36], [-14.49, 3.7, 12.98], [-13.64, 1.04, 13.02], [-10.99, 1.67, 14.08], [-11.81, 4.55, 14.43], [-14.23, 5.18, 15.48], [-13.38, 2.52, 15.52], [-15.2, 1.33, 16.14], [-12.67, 4.22, 16.14], [-11.96, 0.15, 16.76], [-11.1, 3.27, 16.8], [-13.52, 3.89, 17.86], [-14.35, 1.0, 18.21], [-11.7, 1.62, 19.27], [-10.84, 4.74, 19.31], [-12.68, 3.54, 19.86], [-15.23, 0.67, 19.91], [-14.51, 2.38, 20.54], [-13.76, 5.37, 20.66], [-11.1, 0.18, 21.56], [-11.68, 2.84, 21.96], [-13.94, 3.25, 23.21], [-13.29, 0.52, 23.03], [-15.26, 5.06, 23.15], [-12.4, 2.14, 23.62], [-11.61, 3.83, 24.27], [-10.89, 0.98, 24.07], [-13.16, 1.35, 25.48], [-6.67, 0.22, 6.83], [-9.07, 0.81, 7.9], [-8.25, 3.91, 7.85], [-9.99, 2.68, 8.63], [-7.51, 5.6, 8.5], [-6.79, 1.51, 9.14], [-5.95, 4.61, 9.08], [-8.35, 5.18, 10.24], [-9.25, 2.33, 10.66], [-6.61, 2.97, 11.69], [-5.78, 0.3, 11.73], [-7.6, 4.89, 12.36], [-10.14, 2.0, 12.36], [-9.43, 3.7, 12.98], [-8.57, 1.04, 13.02], [-5.92, 1.67, 14.08], [-6.75, 4.55, 14.43], [-9.17, 5.18, 15.48], [-8.31, 2.52, 15.52], [-10.14, 1.33, 16.14], [-7.6, 4.22, 16.14], [-6.89, 0.15, 16.76], [-6.04, 3.27, 16.8], [-8.46, 3.89, 17.86], [-9.28, 1.0, 18.21], [-6.63, 1.62, 19.27], [-5.78, 4.74, 19.31], [-7.55, 3.53, 19.94], [-10.15, 0.65, 19.92], [-9.41, 2.34, 20.57], [-8.72, 5.38, 20.78], [-6.07, 0.57, 21.58], [-6.65, 3.69, 21.92], [-8.77, 2.95, 23.34], [-8.05, 0.22, 23.78], [-9.9, 4.87, 23.09], [-7.43, 2.02, 24.36], [-6.64, 3.73, 24.93], [-6.07, 0.96, 25.5], [-9.93, 2.71, 25.71], [-1.6, 0.22, 6.83], [-4.0, 0.81, 7.9], [-3.18, 3.91, 7.85], [-4.93, 2.68, 8.63], [-2.44, 5.6, 8.5], [-1.72, 1.51, 9.14], [-0.89, 4.61, 9.08], [-3.29, 5.18, 10.24], [-4.18, 2.33, 10.66], [-1.55, 2.97, 11.69], [-0.71, 0.3, 11.73], [-2.53, 4.89, 12.36], [-5.07, 2.0, 12.36], [-4.36, 3.7, 12.98], [-3.5, 1.04, 13.02], [-0.86, 1.67, 14.08], [-1.68, 4.55, 14.43], [-4.1, 5.18, 15.48], [-3.24, 2.52, 15.52], [-5.07, 1.33, 16.14], [-2.53, 4.22, 16.14], [-1.83, 0.15, 16.76], [-0.97, 3.27, 16.8], [-3.39, 3.89, 17.86], [-4.21, 1.0, 18.21], [-1.56, 1.62, 19.27], [-0.71, 4.74, 19.31], [-2.57, 3.58, 19.87], [-5.08, 0.69, 19.91], [-4.37, 2.4, 20.51], [-3.56, 5.47, 20.64], [-0.79, 0.15, 21.66], [-1.86, 2.65, 21.9], [-3.68, 4.03, 23.39], [-4.05, 1.25, 23.3], [-5.7, 5.01, 23.25], [-2.56, 2.45, 23.67], [-1.07, 3.67, 24.17], [-1.51, 0.87, 24.05], [-3.35, 2.37, 25.62], [-16.81, 0.22, 6.83], [-19.2, 0.81, 7.9], [-18.39, 3.91, 7.85], [-20.13, 2.68, 8.63], [-17.65, 5.6, 8.5], [-16.92, 1.51, 9.14], [-16.09, 4.61, 9.08], [-18.49, 5.18, 10.24], [-19.39, 2.33, 10.66], [-16.75, 2.97, 11.69], [-15.91, 0.3, 11.73], [-17.74, 4.89, 12.36], [-20.27, 2.0, 12.36], [-19.56, 3.7, 12.98], [-18.71, 1.04, 13.02], [-16.06, 1.67, 14.08], [-16.88, 4.55, 14.43], [-19.3, 5.18, 15.48], [-18.44, 2.52, 15.52], [-20.27, 1.33, 16.14], [-17.74, 4.22, 16.14], [-17.03, 0.15, 16.76], [-16.17, 3.27, 16.8], [-18.59, 3.89, 17.86], [-19.41, 1.0, 18.21], [-16.77, 1.62, 19.27], [-15.91, 4.74, 19.31], [-17.68, 3.54, 20.06], [-0.0, 0.65, 19.93], [-19.52, 2.32, 20.63], [-18.76, 5.44, 20.71], [-16.19, 0.5, 21.58], [-16.93, 3.68, 22.32], [-18.57, 3.82, 24.73], [-18.17, 1.07, 23.92], [-19.89, 5.36, 23.52], [-17.06, 2.54, 24.63], [-15.91, 4.08, 25.12], [-15.59, 1.24, 24.43], [-19.97, 0.71, 25.68], [-8.23, 4.13, 37.96], [-4.85, 5.02, 37.97], [-9.58, 0.24, 37.19], [-6.2, 3.13, 37.18], [-6.81, 0.18, 36.91], [-10.19, 3.18, 36.91], [-8.18, 2.07, 36.2], [-4.81, 1.29, 36.2], [-6.56, 4.18, 35.07], [-9.94, 4.97, 35.08], [-7.94, 0.24, 34.23], [-4.55, 3.14, 34.23], [-5.12, 0.29, 33.94], [-8.49, 3.09, 33.93], [-6.47, 2.13, 33.05], [-9.86, 1.25, 33.06], [-4.82, 4.17, 32.05], [-8.2, 5.0, 32.05], [-6.19, 0.22, 31.19], [-9.56, 3.16, 31.21], [-10.12, 0.23, 30.88], [-6.75, 3.14, 30.92], [-4.74, 2.05, 30.14], [-8.12, 1.32, 30.07], [-9.9, 4.21, 28.93], [-6.56, 5.0, 28.92], [-11.29, 0.36, 28.15], [-7.91, 3.06, 28.23], [-8.52, 0.28, 27.95], [-5.18, 3.12, 28.08], [-9.9, 2.17, 27.2], [-6.45, 1.26, 27.15], [-1.47, 4.13, 37.96], [-18.37, 5.02, 37.97], [-2.83, 0.24, 37.19], [-19.71, 3.13, 37.18], [-0.06, 0.18, 36.91], [-3.43, 3.18, 36.91], [-1.43, 2.07, 36.2], [-18.32, 1.29, 36.2], [-20.08, 4.18, 35.07], [-3.19, 4.97, 35.08], [-1.18, 0.24, 34.23], [-18.06, 3.14, 34.23], [-18.63, 0.29, 33.94], [-1.74, 3.09, 33.93], [-19.98, 2.13, 33.05], [-3.11, 1.25, 33.06], [-18.32, 4.16, 32.04], [-1.43, 4.99, 32.05], [-19.69, 0.22, 31.2], [-2.79, 3.15, 31.2], [-3.37, 0.22, 30.92], [-20.25, 3.15, 30.88], [-18.25, 2.08, 30.06], [-1.36, 1.32, 30.12], [-3.16, 4.14, 28.95], [-20.04, 4.97, 28.92], [-4.53, 0.29, 28.24], [-1.17, 3.03, 28.15], [-1.79, 0.22, 28.07], [-18.7, 3.13, 27.98], [-3.16, 2.08, 27.25], [-20.02, 1.22, 27.19], [-14.99, 4.13, 37.96], [-11.61, 5.02, 37.97], [-16.34, 0.24, 37.19], [-12.96, 3.13, 37.18], [-13.57, 0.18, 36.91], [-16.95, 3.18, 36.91], [-14.94, 2.07, 36.2], [-11.56, 1.29, 36.2], [-13.32, 4.18, 35.07], [-16.7, 4.97, 35.08], [-14.69, 0.24, 34.23], [-11.31, 3.14, 34.23], [-11.88, 0.29, 33.94], [-15.25, 3.09, 33.93], [-13.23, 2.13, 33.05], [-16.62, 1.25, 33.06], [-11.59, 4.18, 32.04], [-14.96, 5.0, 32.03], [-12.95, 0.22, 31.15], [-16.31, 3.18, 31.13], [-16.88, 0.25, 30.91], [-13.51, 3.14, 30.89], [-11.5, 2.06, 30.12], [-14.9, 1.34, 30.02], [-16.68, 4.17, 28.83], [-13.34, 5.03, 28.87], [-18.03, 0.34, 28.24], [-14.7, 3.09, 28.09], [-15.29, 0.32, 27.91], [-11.94, 3.18, 28.1], [-16.73, 2.11, 26.94], [-13.23, 1.34, 27.14]], "relaxed_positions_A": [[-11.74, 0.22, 6.83], [-14.14, 0.81, 7.9], [-13.32, 3.91, 7.85], [-15.06, 2.68, 8.63], [-12.58, 5.6, 8.5], [-11.85, 1.51, 9.14], [-11.02, 4.61, 9.08], [-13.42, 5.18, 10.24], [-14.32, 2.33, 10.66], [-11.68, 2.97, 11.69], [-10.84, 0.3, 11.73], [-12.67, 4.89, 12.36], [-15.2, 2.0, 12.36], [-14.49, 3.7, 12.98], [-13.64, 1.04, 13.02], [-10.99, 1.67, 14.08], [-11.81, 4.55, 14.43], [-14.23, 5.18, 15.48], [-13.38, 2.52, 15.52], [-15.2, 1.33, 16.14], [-12.67, 4.22, 16.14], [-11.96, 0.15, 16.76], [-11.1, 3.27, 16.8], [-13.52, 3.89, 17.86], [-14.35, 1.0, 18.21], [-11.7, 1.62, 19.27], [-10.84, 4.74, 19.31], [-12.61, 3.54, 20.0], [-15.22, 0.68, 19.9], [-14.53, 2.39, 20.52], [-13.72, 5.44, 20.61], [-11.04, 0.39, 21.6], [-11.7, 3.39, 22.03], [-14.1, 3.48, 23.47], [-13.57, 0.73, 23.11], [-15.47, 5.17, 23.33], [-12.67, 2.25, 23.95], [-11.77, 3.85, 24.67], [-11.25, 0.91, 24.26], [-13.62, 0.17, 25.83], [-6.67, 0.22, 6.83], [-9.07, 0.81, 7.9], [-8.25, 3.91, 7.85], [-9.99, 2.68, 8.63], [-7.51, 5.6, 8.5], [-6.79, 1.51, 9.14], [-5.95, 4.61, 9.08], [-8.35, 5.18, 10.24], [-9.25, 2.33, 10.66], [-6.61, 2.97, 11.69], [-5.78, 0.3, 11.73], [-7.6, 4.89, 12.36], [-10.14, 2.0, 12.36], [-9.43, 3.7, 12.98], [-8.57, 1.04, 13.02], [-5.92, 1.67, 14.08], [-6.75, 4.55, 14.43], [-9.17, 5.18, 15.48], [-8.31, 2.52, 15.52], [-10.14, 1.33, 16.14], [-7.6, 4.22, 16.14], [-6.89, 0.15, 16.76], [-6.04, 3.27, 16.8], [-8.46, 3.89, 17.86], [-9.28, 1.0, 18.21], [-6.63, 1.62, 19.27], [-5.78, 4.74, 19.31], [-7.57, 3.54, 19.98], [-10.15, 0.67, 19.91], [-9.43, 2.36, 20.52], [-8.67, 5.43, 20.67], [-6.08, 0.54, 21.55], [-6.58, 3.62, 21.88], [-8.86, 3.01, 23.22], [-8.26, 0.19, 23.63], [-10.31, 4.78, 23.21], [-7.56, 1.97, 24.22], [-6.74, 3.65, 24.86], [-6.25, 0.82, 25.39], [-9.87, 2.48, 25.59], [-1.6, 0.22, 6.83], [-4.0, 0.81, 7.9], [-3.18, 3.91, 7.85], [-4.93, 2.68, 8.63], [-2.44, 5.6, 8.5], [-1.72, 1.51, 9.14], [-0.89, 4.61, 9.08], [-3.29, 5.18, 10.24], [-4.18, 2.33, 10.66], [-1.55, 2.97, 11.69], [-0.71, 0.3, 11.73], [-2.53, 4.89, 12.36], [-5.07, 2.0, 12.36], [-4.36, 3.7, 12.98], [-3.5, 1.04, 13.02], [-0.86, 1.67, 14.08], [-1.68, 4.55, 14.43], [-4.1, 5.18, 15.48], [-3.24, 2.52, 15.52], [-5.07, 1.33, 16.14], [-2.53, 4.22, 16.14], [-1.83, 0.15, 16.76], [-0.97, 3.27, 16.8], [-3.39, 3.89, 17.86], [-4.21, 1.0, 18.21], [-1.56, 1.62, 19.27], [-0.71, 4.74, 19.31], [-2.58, 3.57, 19.89], [-5.09, 0.68, 19.91], [-4.38, 2.39, 20.49], [-3.54, 5.49, 20.59], [-0.79, 0.17, 21.63], [-1.86, 2.71, 21.85], [-3.85, 3.98, 23.31], [-4.08, 1.18, 23.21], [-5.85, 5.01, 23.28], [-2.67, 2.45, 23.61], [-1.29, 3.75, 24.15], [-1.52, 0.94, 24.0], [-3.54, 2.3, 25.52], [-16.81, 0.22, 6.83], [-19.2, 0.81, 7.9], [-18.39, 3.91, 7.85], [-20.13, 2.68, 8.63], [-17.65, 5.6, 8.5], [-16.92, 1.51, 9.14], [-16.09, 4.61, 9.08], [-18.49, 5.18, 10.24], [-19.39, 2.33, 10.66], [-16.75, 2.97, 11.69], [-15.91, 0.3, 11.73], [-17.74, 4.89, 12.36], [-20.27, 2.0, 12.36], [-19.56, 3.7, 12.98], [-18.71, 1.04, 13.02], [-16.06, 1.67, 14.08], [-16.88, 4.55, 14.43], [-19.3, 5.18, 15.48], [-18.44, 2.52, 15.52], [-20.27, 1.33, 16.14], [-17.74, 4.22, 16.14], [-17.03, 0.15, 16.76], [-16.17, 3.27, 16.8], [-18.59, 3.89, 17.86], [-19.41, 1.0, 18.21], [-16.77, 1.62, 19.27], [-15.91, 4.74, 19.31], [-17.63, 3.53, 20.11], [-0.0, 0.65, 19.92], [-19.52, 2.32, 20.6], [-18.76, 5.44, 20.66], [-16.18, 0.51, 21.57], [-17.03, 3.74, 22.32], [-18.88, 3.5, 24.54], [-18.04, 0.8, 23.86], [-20.0, 5.27, 23.52], [-17.23, 2.45, 24.62], [-16.37, 4.14, 25.15], [-15.58, 1.38, 24.56], [-19.98, 0.56, 25.57], [-8.41, 3.92, 37.87], [-5.03, 4.81, 37.88], [-9.76, 0.03, 37.1], [-6.38, 2.92, 37.09], [-6.99, -0.02, 36.82], [-10.37, 2.97, 36.82], [-8.36, 1.87, 36.11], [-4.98, 1.09, 36.12], [-6.74, 3.98, 34.98], [-10.12, 4.77, 34.99], [-8.12, 0.03, 34.14], [-4.73, 2.94, 34.14], [-5.3, 0.09, 33.85], [-8.67, 2.88, 33.84], [-6.65, 1.93, 32.97], [-10.04, 1.05, 32.97], [-4.96, 3.97, 31.95], [-8.35, 4.75, 31.95], [-6.34, -0.02, 31.05], [-9.74, 2.96, 30.99], [-10.27, 0.04, 30.85], [-6.9, 2.91, 30.83], [-4.9, 1.82, 30.04], [-8.29, 1.1, 29.96], [-10.08, 3.94, 28.71], [-6.68, 4.77, 28.76], [-11.36, 0.06, 28.12], [-8.05, 2.84, 28.11], [-8.62, 0.06, 27.84], [-5.31, 2.89, 27.99], [-10.06, 1.87, 27.04], [-6.59, 1.06, 27.05], [-1.65, 3.92, 37.87], [-18.55, 4.81, 37.88], [-3.0, 0.03, 37.1], [-19.89, 2.92, 37.09], [-0.24, -0.02, 36.82], [-3.61, 2.97, 36.82], [-1.61, 1.87, 36.11], [-18.5, 1.09, 36.12], [-20.26, 3.98, 34.98], [-3.36, 4.77, 34.99], [-1.36, 0.03, 34.14], [-18.24, 2.94, 34.14], [-18.81, 0.09, 33.85], [-1.92, 2.88, 33.84], [-20.16, 1.93, 32.97], [-3.29, 1.05, 32.97], [-18.44, 3.96, 31.93], [-1.57, 4.76, 31.96], [-19.84, -0.0, 31.07], [-2.94, 2.95, 31.08], [-3.5, 0.02, 30.82], [-20.39, 2.92, 30.79], [-18.39, 1.82, 29.97], [-1.51, 1.12, 30.01], [-3.28, 3.95, 28.8], [-20.19, 4.74, 28.79], [-4.64, 0.09, 28.1], [-1.3, 2.83, 28.04], [-1.91, 0.04, 27.94], [-18.82, 2.89, 27.9], [-3.29, 1.88, 27.12], [-20.16, 1.02, 27.1], [-15.16, 3.92, 37.87], [-11.79, 4.81, 37.88], [-16.52, 0.03, 37.1], [-13.14, 2.92, 37.09], [-13.75, -0.02, 36.82], [-17.12, 2.97, 36.82], [-15.12, 1.87, 36.11], [-11.74, 1.09, 36.12], [-13.5, 3.98, 34.98], [-16.88, 4.77, 34.99], [-14.87, 0.03, 34.14], [-11.48, 2.94, 34.14], [-12.06, 0.09, 33.85], [-15.43, 2.88, 33.84], [-13.41, 1.93, 32.97], [-16.8, 1.05, 32.97], [-11.74, 3.94, 31.91], [-15.1, 4.75, 31.94], [-13.1, 0.0, 31.11], [-16.45, 2.96, 30.98], [-17.02, 0.04, 30.85], [-13.63, 2.92, 30.67], [-11.68, 1.76, 29.89], [-15.01, 1.09, 29.9], [-16.77, 3.91, 28.7], [-13.42, 4.78, 28.71], [-18.2, 0.08, 28.12], [-14.83, 2.76, 27.82], [-15.46, -0.04, 27.94], [-12.09, 2.84, 27.84], [-16.85, 1.81, 26.93], [-13.41, 1.74, 26.09]], "largest_force_eV_per_A": 0.072}, "notes_on_the_results": {"warnings": ["The joined cell has rearranged, moving an atom of F in CaPtF₆ by 2.4 Å, and another search could end elsewhere.", "The crystals have begun to react or mix, and the values include that. These atoms have lost at least half of their shortest bonds to their own crystal, and are bonded to the other: 3 F of CaPtF₆ (from Pt to Si) and 1 Si of PtSi (from Pt to F).", "Alone, the slab of CaPtF₆ has rearranged, moving an atom of F by 1.5 Å. Its bare levels are that slab's, and the work is measured against it."]}, "run_times": ["structure search with the learned potential PET-MAD and D3 (256 atoms): 790 s on 16 vCPUs (AMD EPYC).", "r²SCAN+rVV10 potentials and edges of a bulk crystal in our DFT code (8 atoms): 10 s on 16 vCPUs (Intel Xeon).", "HSE06 band edges of a bulk crystal in our DFT code (8 atoms): 7 s on 16 vCPUs (AMD EPYC).", "r²SCAN+rVV10 relaxation of a slab in our DFT code, 5 runs (96 to 256 atoms): 294 to 3,958 s each on 16 vCPUs (Intel Xeon).", "r²SCAN+rVV10 single point of a slab in our DFT code (256 atoms): 328 s on 60 vCPUs (AMD EPYC).", "r²SCAN+rVV10 single point of a slab in our DFT code, 2 runs (96 to 160 atoms): 132 to 317 s each on 16 vCPUs (Intel Xeon)."]}